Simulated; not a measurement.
{"material": "P6/mmm LaZn₅(10-10) on Cmc2₁ Sr₂Nb₂O₇(010)", "family": "metals on semiconductors and insulators", "design": {"substrate": "Sr2Nb2O7", "film": "LaZn5", "fit": 1}, "method": "One abrupt interface between two stoichiometric slabs in vacuum, at 0 K, with the film strained to the substrate. Indices are on the axes of each space group's standard setting. Each crystal was relaxed beforehand in r²SCAN+rVV10 in VASP. The learned potential PET-MAD ranked its faces and endings, and with D3 chose the arrangement, and but for magnetic metals and some other magnets set the film's thinning and inner displacements and each slab's far face, which DFT holds as they are. r²SCAN+rVV10 in our DFT code (PAW, 480 eV, dipole correction) relaxed up to 6 Å on each side of the interface, and the same atoms of each slab alone, for up to three pairs of endings. The values are those of the pair with the highest work of separation less the cost of its two cuts, which is the potential's less what the bare slabs gain in DFT. Band edges are those of the unstrained bulk crystals in HSE06, plus any spin–orbit shift from r²SCAN in VASP, lined up by the atoms' potentials in each slab's middle, and followed to the interface along any field there.", "check_against_measurements": {"summary": "The barriers were compared with published measurements on 249 pairs, whatever face was measured and with a pair's two barriers related by its measured gap, and were 0.45 eV off for electrons and 0.53 for holes (root mean square), with the largest misses on wide gaps. Their differences between two substrates under one metal beat predicting none, though for electrons only narrowly without the gaps of over 5 eV, but those between two metals on one substrate didn't: they were 0.44 eV off against 0.38, though 70% of those measured at 0.2 eV or more had the right sign. The works were compared with those of 62 pairs, mostly from liquid drops on ceramics or glass and then raised by 28% (the median by which the solid metals' calculated surface energies exceed their liquids' measured surface tensions), and were 0.76 J/m² too high on average, most of all on nitrides, SiC and diamond, and their differences were worse than predicting none (1.04 against 0.54 J/m²). The dipole is unchecked. Where two metals' barriers were calculated to differ by 0.65 eV or more, the measured difference was typically a third of that, so a ranking of metals is the calculation's, and may not hold in real contacts. The 25 electron barriers that were calculated at 0.6 eV or less, with 1.5 eV or more for holes, were 0.5 eV too low on average. About a fifth of the library was added after this comparison: most of its magnets, ordered alloys and semimetals, every crystal of over 24 atoms, and those with Pr, Nd or a noble gas. Eleven electron barriers with those metals, seven of them Cr's, were then 0.77 eV off, or 0.43 without Cr on BN, which was 2.2 eV too low. Three more were stopped unfinished.", "properties": {"electron barrier": {"bar": "missed, with an error in a change of substrate of 0.63 eV, against a bar of 0.40 and 1.31 for predicting no change", "least_change_taken_as_resolved": "0.65 eV"}, "hole barrier": {"bar": "missed, with an error in a change of substrate of 0.80 eV, against a bar of 0.40 and 1.71 for predicting no change", "least_change_taken_as_resolved": "0.8 eV"}}, "failed": {"a barrier's change between two metals on one substrate": "an error of 0.44 eV, against a bar of 0.40 and 0.38 for predicting no change", "work of separation": "an error in a change of 1.04 J/m², against a bar of 0.45 and 0.54 for predicting no change"}}, "known_limit": "Against measurements of liquid metals on crystals with a gap, this method's works of separation did worse than predicting no change. They are those of ideal, clean faces, and can be many times the measured ones, above all on diamond, SiC and nitrides. Our DFT code often warns that a k-mesh, which is shifted off Γ, lacks the crystal's symmetry. For 107 bulk crystals with that warning, the HSE06 gaps were within 0.1 eV of VASP's. Its effect on the slabs is untested.", "warnings": ["Nothing tests how far the two crystals would react in time, or whether this interface could be grown. Other faces, endings or oxygen contents can give very different values."], "caution": "Some of these results are doubtful; see the notes after them.", "substrate": {"formula": "Sr2Nb2O7", "space_group": "Cmc2_1", "lattice_lengths_A": [3.961, 26.652, 5.713], "face": "(010)", "cells_in_the_ending": 1, "outer_planes_before_relaxing": "SrO, O at 0.4 Å, Nb at 1.4 Å, O at 1.7 Å", "on_the_relaxed_bare_face": "each element's outermost atom lies at a depth of 0.0 Å for O, 0.7 Å for Sr and 1.3 Å for Nb", "hse06_gap_eV": 4.05, "r2scan_rvv10_gap_without_spin_orbit_coupling_eV": 3.18, "spin_orbit_coupling_included": true, "bare_ionisation_energy_eV": 7.7, "bare_electron_affinity_eV": 3.64}, "film": {"formula": "LaZn5", "space_group": "P6/mmm", "lattice_lengths_A": [5.41, 5.41, 4.183], "face": "(10-10)", "cells_in_the_ending": 1, "outer_planes_before_relaxing": "LaZn, Zn at 1.6 Å, Zn₂ at 2.3 Å", "on_the_relaxed_bare_face": "each element's outermost atom lies at a depth of 0.0 Å for Zn and 0.1 Å for La", "note": "The lattice lengths are the unstrained crystal's, and the bare levels the strained film's.", "bare_work_function_eV": 3.16}, "fit": "3 cells of LaZn₅(10-10) on 3 of Sr₂Nb₂O₇(010), with [1-213] along [10-1], in 67.9 Å² and 186 atoms; the film is strained by +3.8% and −3.7% in the plane and +0.4% along its normal", "values": {"electron_barrier_eV": -0.1, "hole_barrier_eV": 4.15, "work_of_separation_J_per_m2": 1.33, "shortest_distance_across_A": 2.09, "interface_dipole_eV": -0.38}, "standard_errors": {"electron_barrier_eV": 0.2, "hole_barrier_eV": 0.2, "interface_dipole_eV": 0.2}, "definitions": {"electron_barrier_eV": "The substrate's conduction edge less the Fermi level.", "hole_barrier_eV": "The Fermi level less the substrate's valence edge.", "work_of_separation_J_per_m2": "The energy to part the interface into two relaxed slabs, with the film still strained.", "shortest_distance_across_A": "The shortest distance between an atom of the substrate and one of the film.", "interface_dipole_eV": "How far joining raises the film's levels against the substrate's, from where a common vacuum level puts them.", "standard_errors": "Rough allowances for tied endings, a field in a slab, charge in r²SCAN's bands or a semimetal's gap on the k-mesh. They aren't statistical, and leave out the method's own error."}, "search": ["the learned potential PET-MAD, with D3's dispersion, relaxed 30 placings of 3 pairs of endings, and has a work of separation of 1.53 J/m² for this one", "Sr₂Nb₂O₇ ends, before relaxing and in one cell of its face, in SrO, O at 0.4 Å, Nb at 1.4 Å, O at 1.7 Å", "LaZn₅ ends, before relaxing and in one cell of its face, in LaZn, Zn at 1.6 Å, Zn₂ at 2.3 Å"], "other_endings": ["in the same DFT with LaZn₅ ending in Zn, LaZn at 1.6 Å, which ranks 0.48 J/m² behind: electron barrier −0.09 eV, hole barrier 4.14 eV, dipole +0.46 eV and work of separation 0.94 J/m², with a bare work function of 4.02 eV for LaZn₅ and Zn–O nearest across (its joined cell's furthest atom, of Sr, moved 1.47 Å; less sure, for charge in r²SCAN's own bands, a negative barrier and a rearranged joined cell)", "in the same DFT with LaZn₅ ending in Zn, Zn₂ at 0.8 Å, Zn at 1.6 Å, which ranks 0.59 J/m² behind: electron barrier 0.12 eV, hole barrier 3.94 eV, dipole +0.50 eV and work of separation 0.75 J/m², with a bare work function of 4.26 eV for LaZn₅ and Zn–O nearest across (its joined cell's furthest atom, of Sr, moved 0.93 Å; less sure, for charge in r²SCAN's own bands)"], "bonding": "shortest distance across 2.09 Å (Zn–O, the film's atom first); contacts within 1.17 times their covalent radii and 0.7 Å of both atoms' shortest: Zn–O 1.5 per nm² at 2.09 Å, La–O 8.8 per nm² at 2.35–2.58 Å, Zn–Sr 1.5 per nm² at 3.48 Å", "structure": {"cell_A": [[3.961, 5.713, 0.0], [-7.922, 5.713, 0.0], [0.0, 0.0, 51.84]], "symbols": "O Sr O Nb O O O Nb Sr O O O O Sr Nb O O O Nb O Sr O O Sr O Nb O O O Nb Sr O O O O Sr Nb O O O Nb O Sr O O Sr O Nb O O O Nb Sr O O O O Sr Nb O O O Nb O Sr O O Sr O Nb O O O Nb Sr O O O O Sr Nb O O O Nb O Sr O O Sr O Nb O O O Nb Sr O O O O Sr Nb O O O Nb O Sr O O Sr O Nb O O O Nb Sr O O O O Sr Nb O O O Nb O Sr O Zn Zn Zn Zn La Zn Zn Zn Zn Zn La Zn Zn Zn Zn Zn La Zn Zn Zn Zn Zn La Zn Zn Zn Zn Zn La Zn Zn Zn Zn Zn La Zn Zn Zn Zn Zn La Zn Zn Zn Zn Zn La Zn Zn Zn Zn Zn La Zn", "substrate_atoms": 132, "positions_from_the_learned_potential_A": [[-3.96, 6.76, 6.51], [-1.98, 8.12, 7.2], [-3.96, 9.6, 6.89], [-3.96, 11.17, 7.78], [-1.98, 5.67, 8.16], [-3.96, 7.46, 9.19], [-3.96, 10.32, 9.74], [-3.95, 8.59, 10.65], [-1.98, 5.73, 10.8], [-1.98, 8.71, 10.88], [-3.96, 7.14, 11.99], [-3.96, 9.99, 12.4], [-1.98, 5.86, 13.5], [-1.98, 8.59, 13.57], [-3.96, 5.72, 13.75], [-3.96, 7.45, 14.67], [-3.96, 10.27, 15.17], [-1.98, 8.6, 16.22], [-3.96, 8.4, 16.52], [-3.96, 6.89, 17.54], [-5.94, 5.35, 17.69], [-3.96, 3.9, 17.94], [-1.98, 6.76, 19.78], [-3.96, 8.21, 20.02], [-1.98, 9.75, 20.18], [-5.94, 5.55, 21.19], [-3.96, 5.74, 21.49], [-1.98, 7.41, 22.55], [-5.94, 4.6, 23.05], [-1.98, 8.58, 23.97], [-0.0, 5.73, 24.14], [-3.96, 8.71, 24.22], [-1.98, 7.14, 25.31], [-1.98, 9.99, 25.73], [0.01, 5.84, 26.94], [-3.97, 8.68, 26.9], [-1.98, 5.85, 26.95], [-1.88, 7.48, 28.06], [-5.95, 4.53, 28.45], [-3.99, 2.97, 29.71], [-2.02, 8.59, 29.81], [-2.05, 6.98, 30.86], [0.05, 0.17, 29.7], [-2.36, 9.96, 31.06], [0.0, 1.04, 6.51], [-5.94, 8.12, 7.2], [0.0, 3.89, 6.89], [0.0, 5.46, 7.78], [-5.94, 5.67, 8.16], [0.0, 1.75, 9.19], [0.0, 4.61, 9.74], [0.01, 2.88, 10.65], [-5.94, 5.73, 10.8], [1.98, 2.99, 10.88], [0.0, 1.42, 11.99], [0.0, 4.28, 12.4], [-5.94, 5.86, 13.5], [1.98, 2.87, 13.57], [0.0, 0.01, 13.75], [0.0, 1.74, 14.67], [0.0, 4.56, 15.17], [1.98, 2.88, 16.22], [0.0, 2.69, 16.52], [0.0, 1.18, 17.54], [1.98, 5.35, 17.69], [-3.96, 9.61, 17.94], [-5.94, 6.76, 19.78], [0.0, 2.5, 20.02], [1.98, 4.04, 20.18], [1.98, 5.55, 21.19], [0.0, 0.03, 21.49], [-5.94, 7.41, 22.55], [1.98, 4.6, 23.05], [1.98, 2.86, 23.97], [-3.96, 5.73, 24.14], [0.0, 3.0, 24.22], [-5.94, 7.14, 25.31], [1.98, 4.28, 25.73], [-3.97, 5.92, 26.95], [0.02, 3.01, 26.91], [-5.95, 5.83, 26.94], [-6.09, 7.39, 28.19], [2.06, 4.6, 28.49], [-3.98, 8.36, 29.42], [2.03, 3.02, 29.88], [-6.06, 7.17, 30.99], [0.12, 5.87, 29.98], [2.59, 4.27, 31.17], [0.0, 6.76, 6.51], [-1.98, 2.41, 7.2], [-3.96, 3.89, 6.89], [-3.96, 5.46, 7.78], [1.98, 5.67, 8.16], [0.0, 7.46, 9.19], [-3.96, 4.61, 9.74], [-3.95, 2.88, 10.65], [1.99, 5.73, 10.8], [-1.98, 2.99, 10.88], [0.0, 7.14, 11.99], [-3.96, 4.28, 12.4], [1.98, 5.86, 13.5], [-1.98, 2.87, 13.57], [0.0, 5.72, 13.75], [0.0, 7.45, 14.67], [-3.96, 4.56, 15.17], [-1.98, 2.88, 16.22], [0.0, 8.4, 16.52], [0.0, 6.89, 17.54], [-1.98, 5.35, 17.69], [-0.0, 3.9, 17.94], [1.98, 6.76, 19.78], [0.0, 8.21, 20.02], [-1.98, 4.04, 20.18], [-1.98, 5.55, 21.19], [0.0, 5.74, 21.49], [-1.98, 1.7, 22.55], [-1.98, 4.6, 23.05], [-1.98, 2.86, 23.97], [-0.0, 0.02, 24.14], [-3.96, 3.0, 24.22], [1.98, 7.14, 25.31], [-1.98, 4.28, 25.73], [-0.0, 0.15, 26.88], [-3.95, 2.99, 26.9], [1.99, 5.84, 26.94], [-1.95, 1.77, 28.14], [-2.04, 4.64, 28.54], [0.06, 3.24, 29.71], [-1.98, 3.07, 29.81], [-1.77, 1.44, 30.86], [-4.14, 5.77, 29.89], [-2.02, 4.16, 31.4], [-3.7, 9.83, 45.33], [-7.08, 6.47, 44.51], [-4.28, 7.48, 44.51], [-5.01, 5.07, 44.12], [-2.37, 6.02, 42.29], [-5.68, 6.97, 42.36], [-5.02, 5.07, 40.79], [-4.35, 7.45, 40.02], [-6.99, 6.5, 40.02], [-2.37, 6.03, 39.22], [-5.02, 5.09, 37.67], [-3.02, 7.95, 37.72], [-3.7, 9.83, 36.19], [-7.07, 6.45, 35.25], [-4.3, 7.48, 35.32], [-5.0, 5.15, 34.54], [-3.73, 9.77, 32.98], [-5.7, 7.0, 33.02], [-1.06, 2.21, 45.33], [-0.48, 4.56, 44.51], [2.33, 5.58, 44.51], [1.59, 3.16, 44.12], [-3.69, 9.83, 42.29], [0.92, 5.07, 42.36], [1.59, 3.17, 40.79], [2.25, 5.55, 40.02], [-0.39, 4.6, 40.02], [-3.69, 9.84, 39.22], [1.59, 3.14, 37.69], [3.53, 6.01, 37.69], [-1.03, 2.2, 36.17], [-0.41, 4.59, 35.47], [2.31, 5.54, 35.3], [1.55, 3.1, 34.62], [-1.14, 2.32, 32.95], [0.84, 4.99, 33.24], [-2.38, 6.02, 45.33], [-1.8, 8.37, 44.51], [-2.96, 3.67, 44.51], [0.27, 6.97, 44.12], [-1.05, 2.21, 42.29], [-4.36, 3.17, 42.36], [0.27, 6.98, 40.79], [-3.03, 3.64, 40.02], [-1.71, 8.41, 40.02], [-1.05, 2.22, 39.22], [0.27, 6.99, 37.68], [-1.71, 4.11, 37.72], [-2.39, 6.04, 36.22], [-1.76, 8.4, 35.38], [-2.98, 3.69, 35.42], [0.34, 7.0, 34.59], [-2.21, 5.98, 33.03], [-4.36, 3.21, 33.26]], "relaxed_positions_A": [[-3.96, 6.76, 6.51], [-1.98, 8.12, 7.2], [-3.96, 9.6, 6.89], [-3.96, 11.17, 7.78], [-1.98, 5.67, 8.16], [-3.96, 7.46, 9.19], [-3.96, 10.32, 9.74], [-3.95, 8.59, 10.65], [-1.98, 5.73, 10.8], [-1.98, 8.71, 10.88], [-3.96, 7.14, 11.99], [-3.96, 9.99, 12.4], [-1.98, 5.86, 13.5], [-1.98, 8.59, 13.57], [-3.96, 5.72, 13.75], [-3.96, 7.45, 14.67], [-3.96, 10.27, 15.17], [-1.98, 8.6, 16.22], [-3.96, 8.4, 16.52], [-3.96, 6.89, 17.54], [-5.94, 5.35, 17.69], [-3.96, 3.9, 17.94], [-1.98, 6.76, 19.78], [-3.96, 8.21, 20.02], [-1.98, 9.75, 20.18], [-5.94, 5.55, 21.19], [-3.96, 5.74, 21.49], [-1.98, 7.41, 22.55], [-5.94, 4.6, 23.05], [-1.98, 8.58, 23.97], [0.0, 5.73, 24.14], [-3.96, 8.71, 24.22], [-1.98, 7.14, 25.31], [-1.98, 9.99, 25.73], [0.02, 5.82, 26.94], [-3.97, 8.69, 26.91], [-1.98, 5.85, 26.94], [-1.89, 7.49, 28.04], [-5.96, 4.52, 28.45], [-3.98, 2.95, 29.75], [-2.02, 8.59, 29.8], [-2.06, 6.97, 30.86], [0.05, 0.17, 29.72], [-2.39, 9.95, 31.05], [0.0, 1.04, 6.51], [-5.94, 8.12, 7.2], [0.0, 3.89, 6.89], [0.0, 5.46, 7.78], [-5.94, 5.67, 8.16], [0.0, 1.75, 9.19], [0.0, 4.61, 9.74], [0.01, 2.88, 10.65], [-5.94, 5.73, 10.8], [1.98, 2.99, 10.88], [0.0, 1.42, 11.99], [0.0, 4.28, 12.4], [-5.94, 5.86, 13.5], [1.98, 2.87, 13.57], [0.0, 0.01, 13.75], [0.0, 1.74, 14.67], [0.0, 4.56, 15.17], [1.98, 2.88, 16.22], [0.0, 2.69, 16.52], [0.0, 1.18, 17.54], [1.98, 5.35, 17.69], [-3.96, 9.61, 17.94], [-5.94, 6.76, 19.78], [0.0, 2.5, 20.02], [1.98, 4.04, 20.18], [1.98, 5.55, 21.19], [0.0, 0.03, 21.49], [-5.94, 7.41, 22.55], [1.98, 4.6, 23.05], [1.98, 2.86, 23.97], [-3.96, 5.73, 24.14], [0.0, 3.0, 24.22], [-5.94, 7.14, 25.31], [1.98, 4.28, 25.73], [-3.97, 5.91, 26.97], [0.02, 3.01, 26.92], [-5.94, 5.83, 26.93], [-6.08, 7.4, 28.16], [2.08, 4.61, 28.5], [-3.99, 8.35, 29.43], [2.04, 3.0, 29.9], [-6.02, 7.16, 31.0], [0.13, 5.85, 30.03], [2.54, 4.28, 31.17], [0.0, 6.76, 6.51], [-1.98, 2.41, 7.2], [-3.96, 3.89, 6.89], [-3.96, 5.46, 7.78], [1.98, 5.67, 8.16], [0.0, 7.46, 9.19], [-3.96, 4.61, 9.74], [-3.95, 2.88, 10.65], [1.99, 5.73, 10.8], [-1.98, 2.99, 10.88], [0.0, 7.14, 11.99], [-3.96, 4.28, 12.4], [1.98, 5.86, 13.5], [-1.98, 2.87, 13.57], [0.0, 5.72, 13.75], [0.0, 7.45, 14.67], [-3.96, 4.56, 15.17], [-1.98, 2.88, 16.22], [0.0, 8.4, 16.52], [0.0, 6.89, 17.54], [-1.98, 5.35, 17.69], [0.0, 3.9, 17.94], [1.98, 6.76, 19.78], [0.0, 8.21, 20.02], [-1.98, 4.04, 20.18], [-1.98, 5.55, 21.19], [0.0, 5.74, 21.49], [-1.98, 1.7, 22.55], [-1.98, 4.6, 23.05], [-1.98, 2.86, 23.97], [0.0, 0.02, 24.14], [-3.96, 3.0, 24.22], [1.98, 7.14, 25.31], [-1.98, 4.28, 25.73], [-0.01, 0.14, 26.88], [-3.95, 2.99, 26.9], [1.98, 5.84, 26.94], [-1.95, 1.78, 28.11], [-2.04, 4.64, 28.54], [0.07, 3.21, 29.69], [-1.98, 3.07, 29.81], [-1.76, 1.44, 30.85], [-4.14, 5.76, 29.87], [-1.96, 4.16, 31.37], [-3.71, 9.81, 45.4], [-7.1, 6.45, 44.58], [-4.29, 7.47, 44.58], [-5.03, 5.06, 44.19], [-2.39, 6.01, 42.36], [-5.7, 6.96, 42.43], [-5.03, 5.06, 40.86], [-4.37, 7.44, 40.08], [-7.01, 6.49, 40.09], [-2.39, 6.01, 39.29], [-5.03, 5.06, 37.72], [-3.03, 7.93, 37.76], [-3.73, 9.81, 36.23], [-7.08, 6.43, 35.29], [-4.31, 7.47, 35.33], [-4.98, 5.14, 34.59], [-3.74, 9.78, 32.99], [-5.75, 6.96, 33.06], [-1.07, 2.2, 45.4], [-0.5, 4.55, 44.58], [2.31, 5.56, 44.58], [1.57, 3.15, 44.19], [-3.71, 9.82, 42.36], [0.91, 5.06, 42.43], [1.57, 3.15, 40.86], [2.23, 5.53, 40.08], [-0.41, 4.58, 40.09], [-3.71, 9.82, 39.29], [1.57, 3.15, 37.75], [3.54, 6.0, 37.74], [-1.03, 2.19, 36.21], [-0.44, 4.59, 35.51], [2.3, 5.54, 35.38], [1.53, 3.08, 34.66], [-1.18, 2.29, 32.97], [0.9, 5.0, 33.32], [-2.39, 6.01, 45.4], [-1.82, 8.36, 44.58], [-2.97, 3.66, 44.58], [0.25, 6.96, 44.19], [-1.07, 2.2, 42.36], [-4.38, 3.15, 42.43], [0.25, 6.96, 40.86], [-3.05, 3.63, 40.08], [-1.73, 8.39, 40.09], [-1.07, 2.2, 39.29], [0.26, 6.98, 37.73], [-1.73, 4.1, 37.76], [-2.41, 6.03, 36.26], [-1.78, 8.39, 35.42], [-2.98, 3.66, 35.44], [0.31, 6.98, 34.65], [-2.22, 5.97, 33.03], [-4.4, 3.17, 33.34]], "largest_force_eV_per_A": 0.028}, "notes_on_the_results": {"warnings": ["The Fermi level has reached r²SCAN's own conduction band, whose carriers hold it back, so the barriers are less sure. The edges are read just behind the relaxed atoms.", "A negative barrier's size isn't reliable, since the edges were corrected after the charge had settled, and the k-mesh misses the band's extremum. It means that there is little or no barrier, and that the other is about the gap.", "The joined cell has rearranged, moving an atom of Sr in Sr₂Nb₂O₇ by 1.4 Å, and another search could end elsewhere."]}, "run_times": ["structure search with the learned potential PET-MAD and D3 (186 atoms): 543 s on 16 vCPUs (AMD EPYC).", "r²SCAN+rVV10 potentials and edges of a bulk crystal in our DFT code (22 atoms): 8 s on 16 vCPUs (AMD EPYC).", "HSE06 band edges of a bulk crystal in our DFT code (22 atoms): 18 s on 60 vCPUs (AMD EPYC).", "r²SCAN+rVV10 relaxation of a slab in our DFT code, 7 runs (54 to 186 atoms): 55 to 596 s each on 16 vCPUs (AMD EPYC, Intel Xeon).", "r²SCAN+rVV10 single point of a slab in our DFT code, 3 runs (186 atoms): 281 to 471 s each on 60 vCPUs (AMD EPYC, Intel Xeon).", "r²SCAN+rVV10 single point of a slab in our DFT code, 4 runs (54 to 132 atoms): 55 to 321 s each on 16 vCPUs (AMD EPYC, Intel Xeon)."]}